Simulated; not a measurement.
{"material": "F-43m VFeSb(110) on Pm-3m KHgF₃(110)", "family": "junctions of semiconductors and insulators", "design": {"substrate": "KHgF3", "film": "VFeSb", "fit": 1}, "method": "One abrupt interface between two stoichiometric slabs in vacuum, at 0 K, with the film strained to the substrate. Indices are on the axes of each space group's standard setting. Each crystal was relaxed beforehand in r²SCAN+rVV10 in VASP. The learned potential PET-MAD ranked its faces and endings, and with D3 chose the arrangement, and but for magnetic metals and some other magnets set the film's thinning and inner displacements and each slab's far face, which DFT holds as they are. r²SCAN+rVV10 in our DFT code (PAW, 480 eV, dipole correction) relaxed up to 6 Å on each side of the interface, and the same atoms of each slab alone, for up to three pairs of endings. The values are those of the pair with the highest work of separation less the cost of its two cuts, which is the potential's less what the bare slabs gain in DFT. Band edges are those of the unstrained bulk crystals in HSE06, plus any spin–orbit shift from r²SCAN in VASP, lined up by the atoms' potentials in each slab's middle, and followed to the interface along any field there.", "check_against_measurements": {"summary": "The valence offsets were compared with published measurements on 103 pairs, whatever face was measured, and the conduction offsets on 40, many of them derived from measured gaps. They were 0.91 and 0.93 eV off (root mean square). Half of the valence offsets were within 0.38 eV, but 19 missed by over 1 eV, and the worst by 3.9 eV. Sorted afterwards, those with a face that is said to be made neutral by a partly filled plane, or with a warning of a field, did no better than predicting no change, and those with a gap of over 6 eV were about 1.2 eV off. The work and the dipole are unchecked. About a fifth of the library was added after this comparison: most of its magnets, ordered alloys and semimetals, every crystal of over 24 atoms, and those with Pr, Nd or a noble gas.", "properties": {"valence offset": {"bar": "missed, with a mean error in a change of 0.92 eV, against a bar of 0.35 and 1.76 for predicting no change", "least_change_taken_as_resolved": "0.95 eV"}, "conduction offset": {"bar": "missed, with a mean error in a change of 0.70 eV, against a bar of 0.35 and 1.42 for predicting no change", "least_change_taken_as_resolved": "0.95 eV"}}}, "known_limit": "Our DFT code often warns that a k-mesh, which is shifted off Γ, lacks the crystal's symmetry. For 107 bulk crystals with that warning, the HSE06 gaps were within 0.1 eV of VASP's. Its effect on the slabs is untested.", "warnings": ["Nothing tests how far the two crystals would react in time, or whether this interface could be grown. Other faces, endings or oxygen contents can give very different values."], "caution": "Some of these results are doubtful; see the notes after them.", "substrate": {"formula": "KHgF3", "space_group": "Pm-3m", "lattice_lengths_A": [4.51, 4.51, 4.51], "face": "(110)", "cells_in_the_ending": 1, "outer_planes_before_relaxing": "F, KHgF at 1.6 Å (the cut goes through a plane of F₂, and leaves it partly filled, with F)", "on_the_relaxed_bare_face": "each element's outermost atom lies at a depth of 0.0 Å for F, 0.8 Å for Hg and 1.0 Å for K", "hse06_gap_eV": 2.17, "r2scan_rvv10_gap_without_spin_orbit_coupling_eV": 1.03, "spin_orbit_coupling_included": true, "bare_ionisation_energy_eV": 7.19, "bare_electron_affinity_eV": 5.03}, "film": {"formula": "VFeSb", "space_group": "F-43m", "lattice_lengths_A": [5.738, 5.738, 5.738], "face": "(110)", "cells_in_the_ending": 1, "outer_planes_before_relaxing": "VFeSb, VFeSb at 2.0 Å", "on_the_relaxed_bare_face": "each element's outermost atom lies at a depth of 0.0 Å for Sb, 0.5 Å for Fe and 0.5 Å for V", "note": "The lattice lengths are the unstrained crystal's, and the bare levels the strained film's.", "hse06_gap_eV": 1.44, "r2scan_rvv10_gap_without_spin_orbit_coupling_eV": 0.6, "spin_orbit_coupling_included": true, "bare_ionisation_energy_eV": 5.0, "bare_electron_affinity_eV": 3.56}, "fit": "4 cells of VFeSb(110) on 3 of KHgF₃(110), with [1-10] along [1-11], in 86.3 Å² and 237 atoms; the film is strained by −3.7% and −3.7% in the plane and +4.3% along its normal", "values": {"valence_offset_eV": 0.91, "conduction_offset_eV": 0.19, "work_of_separation_J_per_m2": 2.34, "shortest_distance_across_A": 1.81, "interface_dipole_eV": -1.28, "alignment": "staggered (type II), with the lower conduction edge in KHgF₃ and the higher valence edge in VFeSb"}, "standard_errors": {}, "definitions": {"valence_offset_eV": "The film's valence edge less the substrate's.", "conduction_offset_eV": "The film's conduction edge less the substrate's.", "work_of_separation_J_per_m2": "The energy to part the interface into two relaxed slabs, with the film still strained.", "shortest_distance_across_A": "The shortest distance between an atom of the substrate and one of the film.", "interface_dipole_eV": "How far joining raises the film's levels against the substrate's, from where a common vacuum level puts them."}, "search": ["the learned potential PET-MAD, with D3's dispersion, relaxed 32 placings, and has a work of separation of 2.25 J/m² for this one", "KHgF₃ ends, before relaxing and in one cell of its face, in F, KHgF at 1.6 Å (the cut goes through a plane of F₂, and leaves it partly filled, with F)", "VFeSb ends, before relaxing and in one cell of its face, in VFeSb, VFeSb at 2.0 Å"], "other_endings": [], "bonding": "shortest distance across 1.81 Å (V–F, the film's atom first); contacts within 1.17 times their covalent radii and 0.7 Å of both atoms' shortest: V–F 4.6 per nm² at 1.81–1.91 Å, Fe–F 2.3 per nm² at 1.95–2.01 Å, Fe–Hg 3.5 per nm² at 2.55–2.68 Å, Sb–Hg 1.2 per nm² at 2.91 Å, Sb–K 2.3 per nm² at 3.48–3.65 Å", "structure": {"cell_A": [[4.51, 6.378, 0.0], [-9.02, 6.378, 0.0], [0.0, 0.0, 57.6]], "symbols": "F K Hg F F F K Hg F F F K Hg F F F K Hg F F F K Hg F F F K Hg F F F K Hg F F F K Hg F F F K Hg F F F K Hg F F F K Hg F F F K Hg F F F K Hg F F F K Hg F F F K Hg F F F K Hg F F F K Hg F F F K Hg F F F K Hg F F F K Hg F F F K Hg F F V Fe Sb V Fe Sb V Fe Sb V Fe Sb V Fe Sb V Fe Sb V Fe Sb V Fe Sb V Fe Sb V Fe Sb V Fe Sb V Fe Sb V Fe Sb V Fe Sb V Fe Sb V Fe Sb V Fe Sb V Fe Sb V Fe Sb V Fe Sb V Fe Sb V Fe Sb V Fe Sb V Fe Sb V Fe Sb V Fe Sb V Fe Sb V Fe Sb V Fe Sb V Fe Sb V Fe Sb V Fe Sb V Fe Sb V Fe Sb V Fe Sb V Fe Sb V Fe Sb V Fe Sb V Fe Sb V Fe Sb V Fe Sb V Fe Sb V Fe Sb V Fe Sb", "substrate_atoms": 105, "positions_from_the_learned_potential_A": [[-2.28, 10.89, 6.85], [-4.53, 5.49, 8.08], [-2.28, 9.13, 7.93], [-4.54, 9.17, 8.63], [-2.28, 7.1, 8.55], [-2.3, 10.78, 9.75], [-4.53, 9.66, 11.21], [-2.27, 6.4, 10.8], [-4.52, 6.52, 11.04], [-2.26, 11.16, 12.45], [-2.26, 7.97, 12.45], [-4.51, 6.38, 14.05], [-2.26, 9.57, 14.05], [-4.51, 9.57, 14.05], [-2.26, 7.97, 15.64], [-2.26, 11.16, 15.64], [-4.51, 9.57, 17.24], [-2.26, 6.38, 17.24], [-4.51, 6.38, 17.24], [-6.77, 4.78, 18.83], [-2.26, 7.97, 18.83], [-4.51, 6.38, 20.43], [-2.26, 9.57, 20.43], [-4.51, 9.57, 20.43], [-2.26, 7.97, 22.02], [-2.26, 11.16, 22.02], [-4.71, 9.6, 23.63], [-2.24, 6.58, 23.65], [-4.58, 6.25, 23.33], [-2.77, 11.41, 25.51], [-2.89, 8.33, 25.32], [-4.27, 6.17, 26.06], [-2.03, 9.75, 26.9], [-5.04, 10.48, 27.49], [-8.38, 6.18, 28.21], [2.23, 4.52, 6.85], [-4.53, 11.86, 8.08], [-6.79, 9.13, 7.93], [-0.03, 2.79, 8.63], [-6.79, 7.1, 8.55], [2.21, 4.4, 9.75], [-0.02, 3.28, 11.21], [-6.78, 6.4, 10.8], [-0.01, 0.14, 11.04], [2.26, 4.78, 12.45], [-6.77, 7.97, 12.45], [0.0, 0.0, 14.05], [-6.77, 9.57, 14.05], [0.0, 3.19, 14.05], [-6.77, 7.97, 15.64], [2.26, 4.78, 15.64], [-0.0, 3.19, 17.24], [-6.77, 6.38, 17.24], [0.0, 0.0, 17.24], [2.26, 4.78, 18.83], [-6.77, 7.97, 18.83], [0.0, 0.0, 20.43], [2.26, 3.19, 20.43], [-0.0, 3.19, 20.43], [-6.77, 7.97, 22.02], [2.26, 4.78, 22.02], [0.03, 3.18, 23.15], [-6.82, 6.39, 23.68], [-0.05, 0.17, 23.37], [2.4, 4.62, 24.99], [-6.07, 7.9, 25.32], [4.05, 6.36, 26.0], [-7.08, 8.74, 27.09], [0.13, 2.47, 25.67], [-0.96, 6.91, 27.43], [-2.28, 4.52, 6.85], [-0.02, 5.49, 8.08], [-2.28, 2.75, 7.93], [-0.03, 9.17, 8.63], [2.23, 7.1, 8.55], [-2.3, 4.4, 9.75], [-4.53, 3.28, 11.21], [2.24, 6.4, 10.8], [-0.01, 6.52, 11.04], [-2.26, 4.78, 12.45], [2.26, 7.97, 12.45], [-0.0, 6.38, 14.05], [-2.26, 3.19, 14.05], [0.0, 9.57, 14.05], [-2.26, 1.59, 15.64], [-2.26, 4.78, 15.64], [-0.0, 9.57, 17.24], [2.26, 6.38, 17.24], [-0.0, 6.38, 17.24], [-2.26, 4.78, 18.83], [-2.26, 1.59, 18.83], [-0.0, 6.38, 20.43], [-2.26, 3.19, 20.43], [-0.0, 9.57, 20.43], [-2.26, 1.59, 22.02], [-2.26, 4.78, 22.02], [-4.34, 3.54, 23.12], [2.16, 6.41, 23.62], [-0.02, 6.03, 23.31], [-2.28, 4.94, 25.01], [1.59, 7.35, 25.8], [0.03, 5.06, 25.97], [0.97, 8.78, 27.35], [-4.69, 3.59, 25.6], [-2.59, 5.13, 28.04], [-5.4, 10.39, 50.32], [-0.79, 9.53, 50.33], [-3.19, 8.83, 50.75], [-1.92, 10.32, 48.53], [-4.14, 9.5, 48.43], [-4.19, 11.93, 48.31], [-5.3, 10.32, 46.25], [-0.74, 9.49, 46.23], [-3.07, 8.74, 46.34], [-1.9, 10.3, 44.18], [-4.09, 9.47, 44.18], [-4.17, 11.91, 44.18], [-5.28, 10.3, 42.06], [-0.71, 9.47, 42.06], [-3.04, 8.72, 42.06], [-1.9, 10.3, 39.95], [-4.09, 9.47, 39.95], [-4.17, 11.91, 39.95], [-5.28, 10.3, 37.83], [-0.71, 9.47, 37.83], [-3.04, 8.72, 37.83], [-1.9, 10.3, 35.71], [-4.09, 9.47, 35.71], [-4.17, 11.91, 35.71], [-5.28, 10.31, 33.63], [-0.72, 9.48, 33.61], [-3.04, 8.73, 33.61], [-1.94, 10.33, 31.42], [-4.09, 9.5, 31.55], [-4.22, 11.92, 31.55], [-5.49, 10.41, 29.25], [-0.76, 9.47, 29.31], [-3.23, 8.81, 29.32], [-0.89, 7.2, 50.32], [3.72, 6.34, 50.33], [1.32, 5.64, 50.75], [2.59, 7.13, 48.53], [0.37, 6.31, 48.43], [0.32, 8.74, 48.31], [-0.79, 7.13, 46.25], [3.77, 6.3, 46.23], [1.44, 5.55, 46.34], [2.61, 7.11, 44.18], [0.42, 6.28, 44.18], [0.34, 8.72, 44.18], [-0.77, 7.11, 42.06], [3.8, 6.28, 42.06], [1.47, 5.53, 42.06], [2.61, 7.11, 39.95], [0.42, 6.28, 39.95], [0.34, 8.72, 39.95], [-0.77, 7.11, 37.83], [3.8, 6.28, 37.83], [1.47, 5.53, 37.83], [2.61, 7.11, 35.71], [0.42, 6.28, 35.71], [0.34, 8.72, 35.71], [-0.77, 7.12, 33.6], [3.78, 6.29, 33.65], [1.46, 5.54, 33.6], [2.56, 7.12, 31.43], [0.38, 6.29, 31.54], [0.26, 8.71, 31.47], [-0.96, 7.23, 29.22], [3.68, 6.32, 29.55], [1.29, 5.63, 29.32], [-7.65, 7.2, 50.32], [-3.05, 6.34, 50.33], [-5.45, 5.64, 50.75], [-4.18, 7.13, 48.53], [-6.4, 6.31, 48.43], [-6.45, 8.74, 48.31], [-7.56, 7.13, 46.25], [-3.0, 6.3, 46.23], [-5.33, 5.55, 46.34], [-4.15, 7.11, 44.18], [-6.35, 6.28, 44.18], [-6.43, 8.72, 44.18], [-7.53, 7.11, 42.06], [-2.96, 6.28, 42.06], [-5.3, 5.53, 42.06], [-4.15, 7.11, 39.95], [-6.35, 6.28, 39.95], [-6.43, 8.72, 39.95], [-7.53, 7.11, 37.83], [-2.96, 6.28, 37.83], [-5.3, 5.53, 37.83], [-4.15, 7.11, 35.71], [-6.35, 6.28, 35.71], [-6.43, 8.72, 35.71], [-7.55, 7.14, 33.62], [-2.99, 6.29, 33.64], [-5.32, 5.54, 33.58], [-4.16, 7.15, 31.48], [-6.41, 6.33, 31.52], [-6.42, 8.79, 31.55], [-7.59, 7.24, 29.57], [-3.02, 6.37, 29.52], [-5.43, 5.64, 29.32], [-3.14, 4.01, 50.32], [1.46, 3.15, 50.33], [-0.94, 2.45, 50.75], [0.33, 3.94, 48.53], [-1.89, 3.12, 48.43], [-1.94, 5.55, 48.31], [-3.05, 3.94, 46.25], [1.51, 3.11, 46.23], [-0.82, 2.36, 46.34], [0.36, 3.93, 44.18], [-1.84, 3.09, 44.18], [-1.92, 5.53, 44.18], [-3.02, 3.93, 42.06], [1.55, 3.09, 42.06], [-0.79, 2.34, 42.06], [0.36, 3.93, 39.95], [-1.84, 3.09, 39.95], [-1.92, 5.53, 39.95], [-3.02, 3.93, 37.83], [1.55, 3.09, 37.83], [-0.79, 2.34, 37.83], [0.36, 3.93, 35.71], [-1.84, 3.09, 35.71], [-1.92, 5.53, 35.71], [-3.05, 3.93, 33.6], [1.52, 3.1, 33.64], [-0.82, 2.36, 33.57], [0.32, 3.95, 31.46], [-1.92, 3.13, 31.48], [-1.93, 5.57, 31.53], [-3.13, 3.99, 29.5], [1.52, 3.11, 29.47], [-0.91, 2.45, 29.28]], "relaxed_positions_A": [[-2.28, 10.89, 6.85], [-4.53, 5.49, 8.08], [-2.28, 9.13, 7.93], [-4.54, 9.17, 8.63], [-2.28, 7.1, 8.55], [-2.3, 10.78, 9.75], [-4.53, 9.66, 11.21], [-2.27, 6.4, 10.8], [-4.52, 6.52, 11.04], [-2.26, 11.16, 12.45], [-2.26, 7.97, 12.45], [-4.51, 6.38, 14.05], [-2.26, 9.57, 14.05], [-4.51, 9.57, 14.05], [-2.26, 7.97, 15.64], [-2.26, 11.16, 15.64], [-4.51, 9.57, 17.24], [-2.26, 6.38, 17.24], [-4.51, 6.38, 17.24], [-6.77, 4.78, 18.83], [-2.26, 7.97, 18.83], [-4.51, 6.38, 20.43], [-2.26, 9.57, 20.43], [-4.51, 9.57, 20.43], [-2.26, 7.97, 22.02], [-2.26, 11.16, 22.02], [-4.65, 9.54, 23.63], [-2.2, 6.55, 23.64], [-4.55, 6.24, 23.29], [-2.84, 11.26, 25.34], [-2.83, 8.24, 25.24], [-4.19, 6.12, 26.03], [-2.01, 9.71, 26.87], [-4.84, 10.2, 27.64], [-8.37, 6.04, 28.26], [2.23, 4.52, 6.85], [-4.53, 11.86, 8.08], [-6.79, 9.13, 7.93], [-0.03, 2.79, 8.63], [-6.79, 7.1, 8.55], [2.21, 4.4, 9.75], [-0.02, 3.28, 11.21], [-6.78, 6.4, 10.8], [-0.01, 0.14, 11.04], [2.26, 4.78, 12.45], [-6.77, 7.97, 12.45], [0.0, 0.0, 14.05], [-6.77, 9.57, 14.05], [0.0, 3.19, 14.05], [-6.77, 7.97, 15.64], [2.26, 4.78, 15.64], [0.0, 3.19, 17.24], [-6.77, 6.38, 17.24], [0.0, 0.0, 17.24], [2.26, 4.78, 18.83], [-6.77, 7.97, 18.83], [0.0, 0.0, 20.43], [2.26, 3.19, 20.43], [0.0, 3.19, 20.43], [-6.77, 7.97, 22.02], [2.26, 4.78, 22.02], [0.04, 3.16, 23.13], [-6.8, 6.37, 23.66], [-0.03, 0.19, 23.32], [2.49, 4.6, 24.99], [-6.04, 7.81, 25.3], [4.13, 6.31, 25.98], [-7.06, 8.68, 27.08], [0.19, 2.42, 25.6], [-0.93, 6.81, 27.4], [-2.28, 4.52, 6.85], [-0.02, 5.49, 8.08], [-2.28, 2.75, 7.93], [-0.03, 9.17, 8.63], [2.23, 7.1, 8.55], [-2.3, 4.4, 9.75], [-4.53, 3.28, 11.21], [2.24, 6.4, 10.8], [-0.01, 6.52, 11.04], [-2.26, 4.78, 12.45], [2.26, 7.97, 12.45], [0.0, 6.38, 14.05], [-2.26, 3.19, 14.05], [0.0, 9.57, 14.05], [-2.26, 1.59, 15.64], [-2.26, 4.78, 15.64], [0.0, 9.57, 17.24], [2.26, 6.38, 17.24], [0.0, 6.38, 17.24], [-2.26, 4.78, 18.83], [-2.26, 1.59, 18.83], [0.0, 6.38, 20.43], [-2.26, 3.19, 20.43], [0.0, 9.57, 20.43], [-2.26, 1.59, 22.02], [-2.26, 4.78, 22.02], [-4.33, 3.53, 23.13], [2.2, 6.4, 23.62], [0.02, 6.03, 23.29], [-2.21, 4.87, 24.96], [1.65, 7.34, 25.76], [0.09, 4.99, 25.92], [0.97, 8.74, 27.33], [-4.67, 3.6, 25.58], [-2.53, 5.07, 28.05], [-5.52, 10.47, 50.28], [-0.92, 9.6, 50.29], [-3.32, 8.91, 50.71], [-2.05, 10.4, 48.49], [-4.27, 9.58, 48.4], [-4.32, 12.01, 48.27], [-5.43, 10.4, 46.21], [-0.86, 9.57, 46.2], [-3.2, 8.82, 46.3], [-2.02, 10.38, 44.14], [-4.22, 9.55, 44.14], [-4.29, 11.99, 44.14], [-5.4, 10.38, 42.03], [-0.83, 9.55, 42.03], [-3.17, 8.8, 42.03], [-2.02, 10.38, 39.91], [-4.22, 9.55, 39.91], [-4.29, 11.99, 39.91], [-5.4, 10.38, 37.79], [-0.83, 9.55, 37.79], [-3.17, 8.8, 37.79], [-2.02, 10.38, 35.68], [-4.22, 9.55, 35.68], [-4.29, 11.99, 35.68], [-5.4, 10.39, 33.61], [-0.84, 9.55, 33.55], [-3.17, 8.81, 33.54], [-2.0, 10.41, 31.39], [-4.18, 9.56, 31.39], [-4.3, 11.97, 31.52], [-5.53, 10.35, 29.3], [-0.77, 9.48, 29.23], [-3.12, 8.74, 29.38], [-1.01, 7.28, 50.28], [3.59, 6.42, 50.29], [1.19, 5.72, 50.71], [2.46, 7.21, 48.49], [0.24, 6.39, 48.4], [0.19, 8.82, 48.27], [-0.92, 7.21, 46.21], [3.65, 6.38, 46.2], [1.31, 5.63, 46.3], [2.49, 7.19, 44.14], [0.29, 6.36, 44.14], [0.22, 8.8, 44.14], [-0.89, 7.19, 42.03], [3.68, 6.36, 42.03], [1.34, 5.61, 42.03], [2.49, 7.19, 39.91], [0.29, 6.36, 39.91], [0.22, 8.8, 39.91], [-0.89, 7.19, 37.79], [3.68, 6.36, 37.79], [1.34, 5.61, 37.79], [2.49, 7.19, 35.68], [0.29, 6.36, 35.68], [0.22, 8.8, 35.68], [-0.88, 7.2, 33.58], [3.68, 6.35, 33.59], [1.35, 5.61, 33.57], [2.48, 7.17, 31.41], [0.33, 6.34, 31.46], [0.19, 8.75, 31.44], [-0.89, 7.21, 29.17], [3.64, 6.32, 29.44], [1.31, 5.61, 29.31], [-7.78, 7.28, 50.28], [-3.17, 6.42, 50.29], [-5.57, 5.72, 50.71], [-4.3, 7.21, 48.49], [-6.52, 6.39, 48.4], [-6.57, 8.82, 48.27], [-7.68, 7.21, 46.21], [-3.12, 6.38, 46.2], [-5.45, 5.63, 46.3], [-4.28, 7.19, 44.14], [-6.47, 6.36, 44.14], [-6.55, 8.8, 44.14], [-7.66, 7.19, 42.03], [-3.09, 6.36, 42.03], [-5.42, 5.61, 42.03], [-4.28, 7.19, 39.91], [-6.47, 6.36, 39.91], [-6.55, 8.8, 39.91], [-7.66, 7.19, 37.79], [-3.09, 6.36, 37.79], [-5.42, 5.61, 37.79], [-4.28, 7.19, 35.68], [-6.47, 6.36, 35.68], [-6.55, 8.8, 35.68], [-7.66, 7.2, 33.6], [-3.1, 6.36, 33.57], [-5.42, 5.61, 33.56], [-4.24, 7.15, 31.44], [-6.49, 6.36, 31.44], [-6.49, 8.8, 31.56], [-7.58, 7.24, 29.52], [-3.06, 6.36, 29.5], [-5.45, 5.66, 29.25], [-3.27, 4.09, 50.28], [1.34, 3.23, 50.29], [-1.06, 2.53, 50.71], [0.21, 4.02, 48.49], [-2.01, 3.2, 48.4], [-2.06, 5.63, 48.27], [-3.17, 4.02, 46.21], [1.39, 3.19, 46.2], [-0.94, 2.44, 46.3], [0.23, 4.0, 44.14], [-1.96, 3.17, 44.14], [-2.04, 5.61, 44.14], [-3.15, 4.0, 42.03], [1.42, 3.17, 42.03], [-0.91, 2.42, 42.03], [0.23, 4.0, 39.91], [-1.96, 3.17, 39.91], [-2.04, 5.61, 39.91], [-3.15, 4.0, 37.79], [1.42, 3.17, 37.79], [-0.91, 2.42, 37.79], [0.23, 4.0, 35.68], [-1.96, 3.17, 35.68], [-2.04, 5.61, 35.68], [-3.16, 4.0, 33.56], [1.41, 3.17, 33.59], [-0.92, 2.42, 33.55], [0.26, 3.98, 31.43], [-2.0, 3.16, 31.43], [-1.97, 5.61, 31.52], [-3.16, 4.01, 29.5], [1.49, 3.1, 29.46], [-0.93, 2.44, 29.28]], "largest_force_eV_per_A": 0.038}, "notes_on_the_results": {"warnings": ["KHgF₃'s bare levels, and so the dipole, are those of its partly filled plane, and may be far from a real surface's. So may the line-up, where the crystals hardly bond.", "Alone, the slab of VFeSb has states deep in its gap, as a face that isn't fully reconstructed does. Its bare levels, the dipole and the work may therefore be far from a real surface's, and so may the line-up where the crystals hardly bond.", "The joined cell has next to no gap in r²SCAN, so the offsets depend on how the states there are filled.", "The joined cell has rearranged, moving an atom of F in KHgF₃ by 3.9 Å, and another search could end elsewhere.", "The crystals have begun to react or mix, and the values include that. These atoms have lost at least half of their shortest bonds to their own crystal, and are bonded to the other: 3 F of KHgF₃ (from Hg to V).", "Alone, the slab of KHgF₃ has rearranged, moving an atom of F by 1.3 Å. Its bare levels are that slab's, and the work is measured against it.", "In the joined cell, through much of the slab of KHgF₃, some distances between neighbours have changed by about 0.5 Å beyond any strain, so it may no longer have the structure that is named."]}, "run_times": ["structure search with the learned potential PET-MAD and D3 (237 atoms): 839 s on 16 vCPUs (Intel Xeon).", "r²SCAN+rVV10 potentials and edges of a bulk crystal in our DFT code, 2 runs (3 to 5 atoms): 4 to 7 s each on 16 vCPUs (AMD EPYC, Intel Xeon).", "HSE06 band edges of a bulk crystal in our DFT code, 2 runs (3 to 5 atoms): 11 to 13 s each on 16 vCPUs (AMD EPYC, Intel Xeon).", "r²SCAN+rVV10 relaxation of a slab in our DFT code, 3 runs (105 to 237 atoms): 96 to 3,078 s each on 16 vCPUs (AMD EPYC).", "r²SCAN+rVV10 single point of a slab in our DFT code, 3 runs (105 to 237 atoms): 68 to 695 s each on 16 vCPUs (AMD EPYC)."]}